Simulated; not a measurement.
{"property": "segregation of a dopant, solute or vacancy to a planar fault", "host": "SiC", "host_structure": "zinc-blende", "fault": "extrinsic stacking fault on (1 1 1)", "guest": "Sc on a site of Si, at a charge of −1", "series": ["Guests on sites of Si at the extrinsic stacking fault on (1 1 1) in zinc-blende SiC"], "definition": "A segregation energy is that of the cell with the guest at a site, less that with it at the reference, 11.6 Å from the fault's middle. A negative one means that the fault binds the guest. The cell has a uniform background of opposite charge, and no free carriers. The record is for this charge alone, which needn't be the stable one. The fault is polar: in r²SCAN an electron's potential energy steps by +0.253 eV across it, as the height rises towards the cation face. So a negative guest lies 0.253 eV higher anywhere above the fault, until free carriers screen the step. Its energies are shifted to count from the crystal on the other side, with the repeated cell's own field taken out. Every method takes r²SCAN's step, so they agree more than they otherwise would.", "method": "r²SCAN, with plane waves and PAW, in a fixed periodic cell of 240 sites, in which the faults lie 25 Å apart and the guest 10.7 Å from its images. The learned potential PET-MAD, which knows no charge, relaxed 24 starts, with the guest or its neighbours pushed off each site. r²SCAN relaxed every atom, from each ideal site, shaken and without symmetry. The plane waves faded out smoothly about a cutoff of 390 eV, with Gaussian smearing of 0.01 eV, and energies are taken to zero width. The k-mesh was 2×2×1, shifted off Γ. The DFT code's search for lower electronic states ran on each final structure, and included magnetic ones. HSE06 and PBEsol repeated the main sites as single points on r²SCAN's structures, at 390 and 390 eV. The structures were scaled by 1.000 for PBEsol, which brings the pure host to that functional's own volume. There is no spin–orbit coupling, and no vibration or temperature. Neighbours are listed out to 2.30 Å, or to 1.22 times the nearest one's distance if that is more.", "known_errors": "No segregation energy has been checked against a measurement. Wider or longer cells moved ten guests' energies by 0.003 eV (3%) on average, and at most by 0.019. A search with about three times the starts, and harder shakes, changed one of 32 cases drawn at random by over 0.01 eV: an interstitial H, by 0.08. None of those guests had a lone pair.", "segregation_energy_on_the_site_nearest_the_fault's_middle_eV": {"r2SCAN": -0.164, "HSE06": -0.168, "PBEsol": -0.125}, "agreement": "The methods agree on the sign. They span 0.043, or 28% of their mean size.", "sites": [{"height_ang": -0.95, "segregation_energy_eV": {"r2SCAN": -0.164, "HSE06": -0.168, "PBEsol": -0.125}, "r2SCAN": {"without_the_guest": {"stacking": "cubic", "neighbours_ang": "4 C at 1.885", "bader_charge_e": 2.9}, "neighbours_ang": "3 C at 2.107, 1 C at 2.138", "move_off_the_site_ang": 0.07, "bader_charge_e": 1.75, "gap_on_a_mesh_that_misses_the_band_edges_eV": 1.87}}, {"height_ang": 1.57, "segregation_energy_eV": {"r2SCAN": 0.159, "HSE06": 0.146, "PBEsol": 0.175}, "r2SCAN": {"without_the_guest": {"stacking": "hexagonal", "neighbours_ang": "3 C at 1.888, 1 C at 1.893", "bader_charge_e": 2.88}, "neighbours_ang": "4 C at 2.104", "move_off_the_site_ang": 0.0, "bader_charge_e": 1.74, "gap_on_a_mesh_that_misses_the_band_edges_eV": 1.83}}, {"height_ang": -3.47, "segregation_energy_eV": {"r2SCAN": 0.025}, "r2SCAN": {"without_the_guest": {"stacking": "hexagonal", "neighbours_ang": "3 C at 1.888, 1 C at 1.893", "bader_charge_e": 2.88}, "neighbours_ang": "4 C at 2.104", "move_off_the_site_ang": 0.0, "bader_charge_e": 1.74, "gap_on_a_mesh_that_misses_the_band_edges_eV": 1.95}}, {"height_ang": 4.09, "segregation_energy_eV": {"r2SCAN": -0.015}, "r2SCAN": {"without_the_guest": {"stacking": "cubic", "neighbours_ang": "4 C at 1.885", "bader_charge_e": 2.9}, "neighbours_ang": "3 C at 2.107, 1 C at 2.138", "move_off_the_site_ang": 0.08, "bader_charge_e": 1.75, "gap_on_a_mesh_that_misses_the_band_edges_eV": 1.79}}, {"height_ang": -11.01, "segregation_energy_eV": {"r2SCAN": -0.001}, "r2SCAN": {"without_the_guest": {"stacking": "cubic", "neighbours_ang": "4 C at 1.886", "bader_charge_e": 2.89}, "neighbours_ang": "3 C at 2.102, 1 C at 2.109", "move_off_the_site_ang": 0.01, "bader_charge_e": 1.73, "gap_on_a_mesh_that_misses_the_band_edges_eV": 2.06}}, {"height_ang": 11.64, "role": "the reference", "stands_at_eV": 0.253, "r2SCAN": {"without_the_guest": {"stacking": "cubic", "neighbours_ang": "4 C at 1.886", "bader_charge_e": 2.89}, "neighbours_ang": "3 C at 2.102, 1 C at 2.109", "move_off_the_site_ang": 0.01, "bader_charge_e": 1.73, "gap_on_a_mesh_that_misses_the_band_edges_eV": 2.01}}], "clean_fault_r2SCAN": {"energy_mJ_per_m2": -1.5, "expansion_along_the_normal_ang": 0.015, "volume_for_each_site_ang3": 10.34}, "perfect_crystal_r2SCAN": {"space_group": "F-43m (216)", "unstrained_cell_to_which_the_indices_refer": {"a_ang": 4.356, "b_ang": 4.356, "c_ang": 4.356, "alpha": 90.0, "beta": 90.0, "gamma": 90.0}, "bulk_modulus_at_fixed_shape_and_sites_GPa": 227, "unstrained_gap_eV": 1.72}, "structures_r2SCAN": {"about": "The atoms are those nearest the guest, in Å from it, with z along the fault's normal.", "cell_ang": [[9.241, -5.336, 0.0], [0.0, 10.671, 0.0], [0.0, 0.0, 25.167]], "at_a_height_of_-0.95_ang": ["Sc 0.000 0.000 0.000", "C -1.740 -1.005 -0.635", "C 1.740 -1.004 -0.635", "C 0.000 2.009 -0.635", "C 0.000 0.000 2.138", "C 0.000 0.000 -3.038", "Si -1.581 -0.913 -2.451", "Si 1.581 -0.913 -2.451", "Si 0.000 1.826 -2.451", "Si 1.539 2.704 0.059", "Si 3.111 -0.020 0.059", "Si -1.572 -2.684 0.059", "Si 1.573 -2.684 0.059", "Si -3.111 -0.020 0.059", "Si -1.538 2.704 0.059", "Si 1.536 0.887 2.611", "Si 0.000 -1.774 2.611", "Si -1.536 0.887 2.611"], "at_the_reference": ["Sc 0.000 0.000 0.000", "C 1.713 0.989 -0.710", "C 0.000 -1.978 -0.710", "C -1.713 0.989 -0.710", "C 0.000 0.000 2.109", "Si -1.539 -0.889 2.546", "Si 1.569 2.679 -0.022", "Si 3.104 0.020 -0.022", "Si -1.535 -2.698 -0.022", "Si 1.539 -0.889 2.546", "Si 1.535 -2.698 -0.022", "Si -3.105 0.020 -0.022", "Si 0.000 1.777 2.546", "Si -1.570 2.679 -0.022", "Si 1.568 0.906 -2.533", "Si 0.000 -1.811 -2.534", "Si -1.569 0.906 -2.533"]}, "run_times": ["r²SCAN relaxation of the perfect crystal, in the DFT code (2 atoms): 8 s on 8 vCPUs (AMD EPYC).", "r²SCAN relaxation of a fault, with single points of it and of the perfect crystal, in the DFT code, 2 runs (20 to 38 atoms): 52 to 78 s each on 16 vCPUs (AMD EPYC, Intel Xeon 6975P-C).", "a search of a guest's sites and forms on the learned potential PET-MAD (240 atoms): 201 s on 16 vCPUs (AMD EPYC).", "r²SCAN runs of the wide cell without a guest, in the DFT code, 2 runs (240 atoms): 10 to 117 s each on 16 vCPUs (AMD EPYC, AMD EPYC 9755).", "r²SCAN relaxation and single point of a guest at one site, in the DFT code, 6 runs (240 atoms): 139 to 809 s each on 16 vCPUs (AMD EPYC, Intel Xeon, Intel Xeon 6975P-C).", "HSE06 single points on r²SCAN's structures, in the DFT code (240 atoms): 36 s on one H100.", "PBEsol search for the perfect crystal's volume, in the DFT code (2 atoms): 3 s on 8 vCPUs (AMD EPYC).", "PBEsol single points on r²SCAN's structures, in the DFT code, 3 runs (240 atoms): 82 to 137 s each on 16 vCPUs (AMD EPYC, AMD EPYC 9755)."]}